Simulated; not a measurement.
{"formula": "CaPdAl9", "space_group": "P6_3/mmc", "property": "plasma frequency and Fermi velocity", "method": {"name": "r²SCAN", "program": "The DFT code and BoltzTraP2 26.3.1", "known_error": "In our tests on 28 metals, its plasma frequencies missed the measured ones by 13% in the median and were mostly too high, most of all in the magnets Fe and FeSn, at 1.7 and 2.6 times the measured."}, "notes": ["BoltzTraP2 interpolated the bands from 732 irreducible k-points. The sums over the Fermi surface are at 300 K, without spin–orbit coupling. The plasma frequency is Drude's, unscreened. All electrons are taken to have one mean free path λ, which isn't calculated. Correlations that make electrons heavier are left out."], "values": {"plasma_frequency_eV": 4.52, "rms_fermi_velocity_1e5_m_per_s": 7.06, "resistivity_times_mean_free_path_1e-16_ohm_m2": 17.8, "lowest_plasma_frequency_eV": 4.34, "highest_plasma_frequency_eV": 4.61, "resistivity_times_mean_free_path_along_best_axis_1e-16_ohm_m2": 17.2, "resistivity_times_mean_free_path_along_worst_axis_1e-16_ohm_m2": 19.1}, "structure": {"cell": {"a": 7.578, "c": 8.111}, "sites": [["Ca", "2b", 0, 0, 0.25], ["Pd", "2c", "1/3", "2/3", 0.25], ["Al", "6h", 0.5288, 0.0576, 0.25], ["Al", "12k", 0.2064, 0.4128, 0.0102]], "relaxed_in": "r²SCAN", "starting_structure": "a guess, made by putting other elements into another crystal's structure, and relaxing or resizing it with learned potentials"}, "ground_state": {"method": "r²SCAN", "program": "dft", "energy_above_hull_meV_per_atom": 40, "magnetic_order": "none"}, "notes_on_the_results": {"notes": ["The plasma frequency is 4.61 eV in the ab plane and 4.34 along c, with a root mean square of 4.52. On their own k-mesh, these sums have 0.29 states per eV and atom at the Fermi level.", "The resistivity times λ is 17.2 × 10⁻¹⁶ Ω m² in the ab plane and 19.1 along c, with a harmonic mean of 17.8."]}, "run_times": {"this_property": ["r²SCAN single point with band energies, 9 runs (22 atoms, 135 k-points): from 8 s (bands at 28 k-points) to 37 s (bands at 320 k-points) on 16 vCPUs (AMD EPYC), summing to 3.5 min.", "BoltzTraP2, band interpolation and Boltzmann transport, 5 runs (22 atoms, 11 bands): from 4 s (28 irreducible k-points) to 9 s (732 irreducible k-points) on 4 vCPUs (AMD EPYC), summing to 33 s.", "Together these used 58 vCPU-minutes."]}}